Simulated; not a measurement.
{"reaction": "PtF6 + HI → PtF5I + HF", "what": "Protolysis in the gas: the I of HI takes the place of F on Pt, and that leaves with its H.", "about": "One reaction of two uncharged molecules in the gas. The first is a precursor for atomic layer or chemical vapour deposition, a fragment of one or the product of its earlier exchanges, and the other a co-reactant, etchant, by-product or radical that it may meet. Such reactions run where doses overlap, and are only analogues of those on a surface. The reaction was listed by rule, so the same pair may react faster in another way, and its molecules may never have been made. Each is taken as a monomer, though some, such as BH3 and many of Al's, dimerise. Formulas show which atoms are joined, and no multiple bonds.", "method": {"program": "PySCF 2.15.1, in Gaussian basis sets with density fitting. Elements beyond Kr have scalar-relativistic core potentials, and lighter ones no relativity.", "search": "The learned potential OrbMol-v2 searched each molecule's shapes, conformers and spins. It sought the path from random guesses with the bonds half made, and by drawing the free molecules together, and followed each saddle down on both sides. Isomers of one complex are taken to interconvert freely.", "structures": "The lowest few forms of each molecule and the lowest path's saddles were relaxed in ωB97X-D3(BJ), in def2-TZVP with def2-SVP on C and H. So were that path's intermediates, and the reactants' complex and the deepest one where the potential binds them by over 34 kJ/mol, in one whole spin. That functional also gave the harmonic vibrations (by finite differences), the dipoles, the Mayer bond orders and the Hirshfeld charges, whose free atoms are spherical, spin-restricted Hartree–Fock ones.", "energies": "Single points on those structures in def2-TZVPD, with no counterpoise correction. ωB97M-V is the main method, and each molecule has the spin that is lowest in it. Open shells are unrestricted, and so is a singlet saddle, pair's complex or molecule with a partly filled d shell, where ωB97X-D3(BJ) finds that lower. Those states were tested for stability only in that functional, from which the others start. The d⁰ molecules of Cr, Ru and Os were tested too, unless a doubt says otherwise, but are taken as open shells only where all four functionals prefer that by 8 kJ/mol or more, since exact exchange favours it. Other singlet molecules are restricted and untested. r²SCAN has no exact exchange, and usually puts barriers too low. Spin–orbit coupling is left out, but for the levels of free O, OH and halogen atoms, which are from separate first-order PBE0 runs in our DFT code.", "CCSD(T)": "On restricted Hartree–Fock orbitals with a frozen core, in def2-TZVPP, plus MP2's change on going to def2-QZVPP. It isn't extrapolated to a complete basis. Transition metals' outer s and p shells, and the d shells of Ga to Br and In to I, are correlated in these valence bases with no counterpoise correction, which overbinds their saddles and complexes (by up to 26 kJ/mol, or 39%, in a few tests in MP2).", "thermal_terms": "Ideal gases at 1 bar, of rigid rotors with unscaled harmonic vibrations, each in one conformer. The entropy of modes under about 100 cm⁻¹ is damped by Grimme's formula. All the methods share these terms.", "rates": "Transition-state theory from the free reactants over each saddle, with Eckart's tunnelling. That is in series with their meeting, as hard spheres 5 Å across, and with the products' parting, by detailed balance with such a meeting (or for a single product, with its falling apart at kT/h). They're forward rates, in the limit of high pressure, with any complex in a steady state. An error of 10 kJ/mol changes one eightfold at 300 °C. The shared entropies' error can be tenfold too, and isn't in the spread."}, "known_errors": ["Against measurements on small molecules, ωB97M-V missed three of our five marks. Its reaction enthalpies are off by 7 kJ/mol on average (8%) in 27 cases with no transition metal, which passed, and by 20 (24%) in 14 with one, which missed. Its 16 rates of abstraction are off threefold on average, which passed. Its 12 other rates are off twentyfold, and their changes between like cases by 106%, which missed. The worst are its only two of transition metals: Ti(NMe2)4 with NH3 is ten million times too slow, for no known reason, and Fe(CO)4 with H2, which changes spin, 20,000 times too fast. Its 20 activation energies are off by 7 kJ/mol (42%), which missed. In that order CCSD(T), which lacks that Ti case, is off by 6%, 16%, elevenfold, eightfold and 21%. Four more cases have no calculated rate. Nearly all the rates are of silanes and germanes, and none is of Mo, W, Ru, Rh or Ir, nor of an exchange between centres, a silylation, an addition to an oxo or a transfer of O.", "In 47 random cases with a rate, most of them small, a separate search from other random starts gave one over ten times higher in 1 (2%), by 300,000 times, and over ten times lower in 2.", "DFT refines only the potential's lowest saddle for a stage, unless that fails. "], "molecules": {"PtF6": {"spin": "triplet", "other_spins_over_it_kJ_mol": {"singlet, as one determinant that mixes spins (⟨S²⟩ is 1.00 in ωB97M-V), so the pure spin's gap can be twice this": {"ωB97M-V": 18.5, "PW6B95-D3(BJ)": 15.6, "PBE0-D3(BJ)": 16.4, "r²SCAN-D4": 15.9}}, "reacting_bonds": ["Pt–F 1.82 Å, order 0.93"], "charges_e": ["Pt +1.05"], "dipole_D": 0.0, "symmetry_number": 24}, "HI": {"spin": "singlet", "reacting_bonds": ["H–I 1.61 Å, order 0.99"], "dipole_D": 0.51, "symmetry_number": 1}, "PtF5I": {"spin": "triplet", "other_spins_over_it_kJ_mol": {"singlet, as one determinant that mixes spins (⟨S²⟩ is 1.01 in ωB97M-V), so the pure spin's gap can be twice this": {"ωB97M-V": 0.8, "PW6B95-D3(BJ)": 1.6, "PBE0-D3(BJ)": 1.9, "r²SCAN-D4": 5.8}}, "reacting_bonds": ["Pt–I 2.60 Å, order 0.60"], "charges_e": ["Pt +0.81"], "dipole_D": 7.63, "symmetry_number": 4}, "HF": {"spin": "singlet", "reacting_bonds": ["H–F 0.93 Å, order 0.97"], "dipole_D": 1.9, "symmetry_number": 1}}, "reaction_enthalpy_at_298_K_kJ_mol": {"ωB97M-V": -217.6, "PW6B95-D3(BJ)": -196.8, "PBE0-D3(BJ)": -187.1, "r²SCAN-D4": -146.7, "CCSD(T)": -214.7, "range": "70.9 kJ/mol, 37% of their mean size", "signs": "agree"}, "of_which_zero_point_kJ_mol": 3.7, "reaction_entropy_at_298_K_J_mol_K": 18.7, "ωB97M-V_reaction_free_energy_at_1_bar_kJ_mol": {"100 °C": -224.3, "200 °C": -225.7, "300 °C": -227.2, "400 °C": -228.6}, "paths": [{"whole_spin": "triplet", "tries": 192, "path": "The lowest found. A lower one may exist.", "stages": [{"no_saddle_in_DFT": "On the potential the free reactants can fall together into an intermediate that of the reacting bonds has only the old Pt–F and the new H–F with no barrier. ωB97X-D3(BJ) single points at 20 places on that approach, from +4 to -273 kJ/mol over those molecules in their lowest spins, rise by 20 kJ/mol, so there may be a barrier of up to about that, but a search from their top found no saddle of this reaction."}, {"saddle_between": "an intermediate that of the reacting bonds has only the old Pt–F and the new H–F and the products' complex, by descents in DFT", "imaginary_mode_cm-1": "86i", "enthalpy_over_the_free_reactants_at_298_K_kJ_mol": {"ωB97M-V": -200.9, "PW6B95-D3(BJ)": -169.2, "PBE0-D3(BJ)": -141.8, "r²SCAN-D4": -73.1, "CCSD(T)": -167.9, "range": "127.8 kJ/mol, 85% of their mean size", "signs": "agree"}, "of_which_zero_point_kJ_mol": 8.9, "entropy_at_298_K_J_mol_K": -100.3, "parting": ["Pt–F 3.01 Å, order 0.10", "H–I 3.68 Å, order 0.00"], "forming": ["Pt–I 2.87 Å, order 0.22", "H–F 0.96 Å, order 0.87"], "other_bonds_between_the_two": ["F–I 2.44 Å, order 0.33", "F–I 2.41 Å, order 0.37"], "charge_on_the_first_reactants_atoms_e": -0.65, "spin_on_them": 0.48, "structure_Å": "Pt 0.00 0.00 0.00; F -2.58 -0.89 -1.27; F 0.00 1.41 1.39; F 0.56 1.22 -1.32; F -0.80 -1.17 1.42; F -0.14 -1.38 -1.32; F 1.75 -0.52 0.36; I -2.33 0.69 1.53; H -1.75 -1.30 -1.51"}], "lowest_complexes_found": [{"what": "an intermediate that of the reacting bonds has only the old Pt–F and the new H–F", "enthalpy_over_the_free_reactants_at_298_K_kJ_mol": {"ωB97M-V": -291.6, "PW6B95-D3(BJ)": -246.1, "PBE0-D3(BJ)": -219.0, "r²SCAN-D4": -149.8, "range": "141.8 kJ/mol, 63% of their mean size", "signs": "agree"}, "entropy_at_298_K_J_mol_K": -102.8, "parting": ["Pt–F 2.12 Å, order 0.33", "H–I 5.16 Å, order 0.00"], "forming": ["Pt–I 3.40 Å, order 0.00", "H–F 0.98 Å, order 0.81"], "other_bonds_between_the_two": ["F–I 2.44 Å, order 0.31", "F–I 2.46 Å, order 0.29", "F–H 1.62 Å, order 0.14"], "charge_on_the_first_reactants_atoms_e": -0.64, "spin_on_them": 0.38}, {"what": "the reactants' complex", "enthalpy_over_the_free_reactants_at_298_K_kJ_mol": {"ωB97M-V": -137.5, "PW6B95-D3(BJ)": -116.8, "PBE0-D3(BJ)": -102.1, "r²SCAN-D4": -70.4, "range": "67.1 kJ/mol, 63% of their mean size", "signs": "agree"}, "entropy_at_298_K_J_mol_K": -99.2, "parting": ["Pt–F 2.00 Å, order 0.45", "H–I 1.62 Å, order 0.96"], "forming": ["Pt–I 3.54 Å, order 0.00", "H–F 2.60 Å, order 0.00"], "other_bonds_between_the_two": ["F–I 2.38 Å, order 0.35"], "charge_on_the_first_reactants_atoms_e": -0.55, "spin_on_them": 1.25}]}], "rates": {"°C": [100, 200, 300, 400], "log10_rate_constant_cm3_per_molecule_and_s": {"ωB97M-V": [-9.6, -9.6, -9.5, -9.5], "PW6B95-D3(BJ)": [-9.6, -9.6, -9.5, -9.5], "PBE0-D3(BJ)": [-9.6, -9.6, -9.5, -9.5], "r²SCAN-D4": [-9.6, -9.6, -9.5, -9.5], "CCSD(T)": [-9.6, -9.6, -9.5, -9.5], "range": [0.0, 0.0, 0.0, 0.0]}, "ωB97M-V_log10_chance_per_collision": [0.0, 0.0, 0.0, 0.0], "ωB97M-V_limited_at_300_°C_by": "the reactants' meeting, so this is only a ceiling, and the need to line up can make the real rate far lower", "ωB97M-V_tunnelling_factor_at_the_highest_saddle": [1.0, 1.0, 1.0, 1.0]}, "doubts": ["An open 5d shell has strong spin–orbit coupling, which is left out, and can move these energies by tens of kJ/mol.", "Some of these results are doubtful; see the notes after them."], "notes_on_the_results": {"doubts": ["A stage of the triplet path has no saddle in DFT, and its rate takes that stage to be no bottleneck.", "Its highest saddle lies below the free reactants in electronic energy, where transition-state theory overstates the rate."]}, "run_times": ["search over shapes, conformers and spins, with the learned potential OrbMol-v2, 4 runs (2 to 7 atoms): 7 to 31 s each on 4 vCPUs (AMD EPYC, Intel Xeon).", "ωB97X-D3(BJ) relaxations and vibrations, and single points in four functionals, in PySCF, 2 runs (7 atoms): 4,288 to 4,790 s each on 16 vCPUs (AMD EPYC).", "ωB97X-D3(BJ) relaxations and vibrations, and single points in four functionals, in PySCF, 2 runs (2 atoms): 10 to 11 s each on 4 vCPUs (AMD EPYC).", "search for a reaction's path, with the learned potential OrbMol-v2, 2 runs (9 atoms): 153 to 517 s each on 16 vCPUs (AMD EPYC, Intel Xeon).", "ωB97X-D3(BJ) single points along a path, and a saddle search from its top, in PySCF (9 atoms): 12,488 s on 8 vCPUs (Intel Xeon).", "ωB97X-D3(BJ) saddle search and vibrations, and single points in four functionals, in PySCF (9 atoms): 5,249 s on 8 vCPUs (Intel Xeon).", "ωB97X-D3(BJ) relaxation of a complex, its vibrations, and single points in four functionals, in PySCF, 2 runs (9 atoms): 2,224 to 3,176 s each on 8 vCPUs (Intel Xeon).", "CCSD(T) in a triple-zeta basis, and MP2 in that and a quadruple-zeta one, in PySCF, 2 runs (7 to 9 atoms): 4,705 to 15,562 s each on 32 vCPUs (AMD EPYC, Intel Xeon).", "CCSD(T) in a triple-zeta basis, and MP2 in that and a quadruple-zeta one, in PySCF (7 atoms): 3,444 s on 16 vCPUs (AMD EPYC).", "CCSD(T) in a triple-zeta basis, and MP2 in that and a quadruple-zeta one, in PySCF, 2 runs (2 atoms): 4 to 5 s each on 4 vCPUs (AMD EPYC)."]}